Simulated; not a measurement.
{"property": "how strain changes a point defect's energies", "host": "In0.5Ga0.5As ordered in (001) planes", "formula": "InGaAs2", "defect": "In on a site of As", "symbol": "In_As", "method": "Plane-wave PAW DFT, in a supercell of 256 sites with one k-point away from Γ, Gaussian smearing of 0.01 eV and no symmetry, at 0 K and without vibrations, dispersion or spin–orbit coupling. Each charge starts from its own lowest site, structure and spin, which a search of many sites, rebonded shapes and random moves had found in r²SCAN and HSE06, without strain. Other low shapes or spins were tried again here, and any that came lower was taken. HSE06 relaxed the atoms to 0.005 eV/Å without strain, and to 0.01 at each strain of the series. DD-r²SCAN and r²SCAN each moved the atoms again, without strain. Each method has its own lattice and elastic constants, and its cutoff's middle is 390 eV in HSE06, 450 eV in DD-r²SCAN and 450 eV in r²SCAN. DD-r²SCAN is a dielectric-dependent global hybrid on r²SCAN, whose 8.0% of exact exchange is the inverse of r²SCAN's optical permittivity. Each relaxed cell was searched for lower electronic states, with an open shell's net spin held. A strained one starts from the unstrained structure and magnetic order, so another form may come lower under strain. Dipoles come from the stress less the perfect supercell's, averaged over the defect's own symmetry. Charged formation energies have Kumagai and Oba's correction, with r²SCAN's static permittivity and its slope in the strain. Their dipoles take the band edge's own slope, in place of the program's estimated offset.", "known_error": "Against measurements, and as a share of their mean size, HSE06 missed the volumes of 12 dopants in Si, Ge, GaAs and diamond by 20% on average, the pressure shifts of 16 levels in Si, Ge, GaAs and InP by 19%, and the traceless dipoles of 6 defects in Si and diamond by 26%, with every clear sign right. Most of those levels' shifts are largely the band's own. No other host was checked, and so no oxide or nitride.", "definitions": "Strain and stress are positive in tension. The conventional cell's a lies along x and its b in the plane of x and y, and tensors are listed as xx, yy, zz, yz, xz and xy. The elastic dipole is minus the formation energy's slope in the strain, with the atoms' chemical potentials fixed. The relaxation volume is that energy's slope in the pressure, where 1 Å³ is 6.24 meV/GPa. It's the crystal's change of volume at a fixed number of sites. An atom's listed neighbours are only its nearest, and may leave out bonds that are over about a tenth longer. This ordered cell's [1 0 0] is zinc blende's [1 1 0]. A charged defect's values depend on where its electrons go, and have the Fermi level tied to the valence band's top unless they name the conduction band. Where a strain splits either edge, dipoles and slopes take its mean, while the series takes the highest valence state and the lowest conduction one. Under biaxial strain the crystal is a film on the named plane with a free face, and under uniaxial stress a bar along the named direction with free sides, both by linear elasticity. Slopes are for the printed orientation under each equivalent plane or direction. The series takes at each sign the one that lowers the energy most, as if the defect could turn. Each charge is oriented and turned by itself, so the difference of two charges' printed slopes needn't be a level's. The values hold only for the printed form and its copies under the host's symmetry. Any form on an unlike site or along an unlike bond wasn't strained, though it can lie close in energy and have slopes of the other sign.", "notes": ["At the charge +2: Another spin lay close in the search, so the spin is uncertain.", "At the charge +1: Another spin lay close in the search, so the spin is uncertain."], "host_crystal": {"space_group": "P-4m2", "a_b_c_Å": {"HSE06": [4.16, 4.16, 5.926], "DD-r²SCAN": [4.144, 4.144, 5.91], "r²SCAN": [4.153, 4.153, 5.922]}, "volume_per_atom_Å3": {"HSE06": 25.64, "DD-r²SCAN": 25.38, "r²SCAN": 25.54}, "bulk_modulus_GPa": {"HSE06": 64, "DD-r²SCAN": 66, "r²SCAN": 64}, "elastic_constants_in_HSE06_GPa": {"C11": 119, "C12": 24, "C13": 47, "C33": 100, "C44": 47, "C66": 25}, "band_gap_eV": {"HSE06": 0.61, "DD-r²SCAN": 0.67, "r²SCAN": 0.3}, "gap_under_pressure_meV_per_GPa": {"HSE06": 103.9, "DD-r²SCAN": 99.5, "r²SCAN": 96.0}, "dipole_to_add_per_unit_charge_for_the_conduction_band_in_HSE06_eV": [5.9, 5.9, 8.3, 0.0, 0.0, 0.0]}, "states": [{"charge": 2, "net_spin_μB": 0, "structure_in_HSE06": {"point_group_within_0.04_Å": "mm2", "in_words": "One In has 2 Ga at 2.61 Å, and lies 0.32 Å from a site of As, which in the perfect crystal has 4 neighbours at a mean 2.56 Å. The host's other largest moves are In by 0.41 Å, In by 0.41 Å, Ga by 0.32 Å and Ga by 0.32 Å.", "nearest_atoms_Å": ["In 0.00 0.00 0.00", "Ga 0.00 2.40 -1.03", "Ga 0.00 -2.40 -1.03", "In -2.39 0.00 2.19", "In 2.39 0.00 2.19"]}, "Bader_charges_and_volumes_in_HSE06": "In +0.18 e and 33.3 Å³; the perfect host's As -0.83 e and 31.3 Å³; the perfect host's Ga +0.83 e and 17.1 Å³; the perfect host's In +0.84 e and 22.9 Å³", "elastic_dipole_eV": {"HSE06": [4.0, 17.7, 4.4, 0.0, 0.0, 0.0], "DD-r²SCAN": [3.1, 17.5, 3.6, 0.0, 0.0, 0.0], "r²SCAN": [2.7, 16.9, 3.2, 0.0, 0.0, 0.0]}, "relaxation_volume_Å3": {"HSE06": 22.1, "DD-r²SCAN": 19.8, "r²SCAN": 19.3}, "relaxation_volume_with_the_Fermi_level_at_the_conduction_band_Å3": {"HSE06": 55.4, "DD-r²SCAN": 51.7, "r²SCAN": 50.0}, "slopes_of_the_formation_energy": {"meV_per_%_of_biaxial_strain": {"(0 0 1)": {"HSE06": -176, "DD-r²SCAN": -171, "r²SCAN": -164}}, "meV_per_%_of_strain_under_uniaxial_stress": {"[1 0 0]": {"HSE06": -16, "DD-r²SCAN": -11, "r²SCAN": -8}, "[0 1 0]": {"HSE06": -156, "DD-r²SCAN": -157, "r²SCAN": -153}}}}, {"charge": 1, "net_spin_μB": 1, "structure_in_HSE06": {"point_group_within_0.04_Å": "mm2", "in_words": "One In has 2 Ga at 2.59 Å and 2 In at 3.00 to 3.02 Å, and lies 0.24 Å from a site of As, which in the perfect crystal has 4 neighbours at a mean 2.56 Å. The largest moments, in μB, are 0.24 on In and 0.10 on In.", "nearest_atoms_Å": ["In 0.00 0.00 0.00", "Ga 0.01 2.31 -1.16", "Ga 0.01 -2.31 -1.16", "In -2.15 0.00 2.09", "In 2.18 0.00 2.09"]}, "Bader_charges_and_volumes_in_HSE06": "In +0.06 e and 32.0 Å³", "elastic_dipole_eV": {"HSE06": [-1.2, 14.3, 6.2, 0.0, 0.0, 0.0], "DD-r²SCAN": [-1.6, 14.3, 5.9, 0.0, 0.0, 0.0], "r²SCAN": [-1.6, 13.9, 5.7, 0.0, 0.0, 0.0]}, "relaxation_volume_Å3": {"HSE06": 16.2, "DD-r²SCAN": 15.1, "r²SCAN": 15.1}, "relaxation_volume_with_the_Fermi_level_at_the_conduction_band_Å3": {"HSE06": 32.8, "DD-r²SCAN": 31.1, "r²SCAN": 30.5}, "slopes_of_the_formation_energy": {"meV_per_%_of_biaxial_strain": {"(0 0 1)": {"HSE06": -73, "DD-r²SCAN": -70, "r²SCAN": -68}}, "meV_per_%_of_strain_under_uniaxial_stress": {"[1 0 0]": {"HSE06": 43, "DD-r²SCAN": 46, "r²SCAN": 45}, "[0 1 0]": {"HSE06": -115, "DD-r²SCAN": -115, "r²SCAN": -112}}}}, {"charge": 0, "net_spin_μB": 0, "structure_in_HSE06": {"point_group_within_0.04_Å": "mm2", "in_words": "One In has 2 Ga at 2.54 Å and 2 In at 2.88 Å, and lies 0.30 Å from a site of As, which in the perfect crystal has 4 neighbours at a mean 2.56 Å. The host's other largest moves are In by 0.36 Å and In by 0.36 Å.", "nearest_atoms_Å": ["In 0.00 0.00 0.00", "Ga 0.00 2.26 -1.16", "Ga 0.00 -2.26 -1.16", "In 1.87 0.00 2.19", "In -1.87 0.00 2.19"]}, "Bader_charges_and_volumes_in_HSE06": "In +0.02 e and 30.0 Å³", "elastic_dipole_eV": {"HSE06": [-7.2, 11.5, 9.2, 0.0, 0.0, 0.0], "DD-r²SCAN": [-7.2, 11.6, 9.2, 0.0, 0.0, 0.0], "r²SCAN": [-6.7, 11.3, 8.9, 0.0, 0.0, 0.0]}, "relaxation_volume_Å3": {"HSE06": 11.0, "DD-r²SCAN": 10.7, "r²SCAN": 11.0}, "slopes_of_the_formation_energy": {"meV_per_%_of_biaxial_strain": {"(0 0 1)": {"HSE06": 44, "DD-r²SCAN": 44, "r²SCAN": 39}}, "meV_per_%_of_strain_under_uniaxial_stress": {"[1 0 0]": {"HSE06": 117, "DD-r²SCAN": 117, "r²SCAN": 111}, "[0 1 0]": {"HSE06": -74, "DD-r²SCAN": -74, "r²SCAN": -72}}}}], "levels": [{"transition": "(+2/+1)", "notes": ["In DD-r²SCAN and r²SCAN it lies outside the gap."], "above_the_valence_band_eV": {"HSE06": 0.06, "DD-r²SCAN": -0.01, "r²SCAN": -0.13}, "growth_of_its_distance_from_the_valence_band_meV_per_GPa": {"HSE06": -37, "DD-r²SCAN": -29, "r²SCAN": -26}, "growth_of_its_distance_from_the_conduction_band_meV_per_GPa": {"HSE06": 141, "DD-r²SCAN": 129, "r²SCAN": 122}}, {"transition": "(+1/0)", "above_the_valence_band_eV": {"HSE06": 0.19, "DD-r²SCAN": 0.18, "r²SCAN": 0.05}, "growth_of_its_distance_from_the_valence_band_meV_per_GPa": {"HSE06": -32, "DD-r²SCAN": -28, "r²SCAN": -26}, "growth_of_its_distance_from_the_conduction_band_meV_per_GPa": {"HSE06": 136, "DD-r²SCAN": 127, "r²SCAN": 122}}], "agreement_of_the_methods": "Each of the defect's volumes and slopes has 3 methods. Of the 18 that aren't close to zero, they agree on every sign, and their range is a median 7% of the largest size. They agree on the order of the charges' volumes.", "series_in_HSE06": {"hydrostatic_pressure": {"volume_change_%": [-1.5, 0.0, 1.5], "pressure_GPa": [1.0, 0.0, -0.92], "band_gap_eV": [0.708, 0.608, 0.509], "charge_+2": {"change_in_formation_energy_meV": [128, 0, -131], "the_same_at_the_conduction_band_meV": [328, 0, -329], "mean_distance_from_In_to_its_2_nearest_Ga_Å": [2.602, 2.612, 2.622]}, "charge_+1": {"change_in_formation_energy_meV": [95, 0, -97], "the_same_at_the_conduction_band_meV": [195, 0, -196], "mean_distance_from_In_to_its_2_nearest_Ga_Å": [2.573, 2.586, 2.598]}, "charge_0": {"change_in_formation_energy_meV": [64, 0, -68], "mean_distance_from_In_to_its_2_nearest_Ga_Å": [2.533, 2.544, 2.555]}, "(+2/+1)_above_the_valence_band_eV": [0.029, 0.061, 0.096], "(+1/0)_above_the_valence_band_eV": [0.162, 0.194, 0.223]}, "biaxial_strain_on_(0 0 1)": {"strain_%": [-2.0, -1.0, 0.0, 1.0, 2.0], "stress_GPa": [-2.12, -1.02, 0.0, 0.96, 1.85], "volume_change_per_unit_strain": 1.05, "band_gap_eV": [0.675, 0.645, 0.608, 0.566, 0.484], "rise_of_the_valence_top_beyond_its_mean_slope_meV": [7, 2, 0, 1, 41], "what_spin–orbit_coupling_would_add_to_that_rise_meV": [1, 0, 0, 0, -10], "charge_+2": {"change_in_formation_energy_meV": [345, 173, 0, -175, -281], "the_same_at_the_conduction_band_meV": [479, 247, 0, -259, -529], "mean_distance_from_In_to_its_2_nearest_Ga_Å": [2.591, 2.601, 2.612, 2.624, 2.636]}, "charge_+1": {"change_in_formation_energy_meV": [128, 68, 0, -91, -167], "the_same_at_the_conduction_band_meV": [195, 105, 0, -133, -291], "mean_distance_from_In_to_its_2_nearest_Ga_Å": [2.566, 2.576, 2.586, 2.599, 2.612]}, "charge_0": {"change_in_formation_energy_meV": [-121, -52, 0, 36, 56], "mean_distance_from_In_to_its_2_nearest_Ga_Å": [2.527, 2.536, 2.544, 2.552, 2.562]}, "(+2/+1)_above_the_valence_band_eV": [-0.156, -0.044, 0.061, 0.146, 0.176], "notes": ["At -2% and -1%, (+2/+1) lies in the valence band, so the charge +2 isn't stable in the gap there, though the supercell holds it.", "At -2%, (+1/0) lies in the valence band, so the charge +1 isn't stable in the gap there, though the supercell holds it."], "(+1/0)_above_the_valence_band_eV": [-0.055, 0.073, 0.194, 0.32, 0.416]}, "uniaxial_stress_along_[1 0 0]_unless_another_is_named": {"strain_%": [-1.0, 0.0, 1.0], "stress_GPa": [-0.99, 0.0, 0.95], "volume_change_per_unit_strain": 0.52, "band_gap_eV": [0.587, 0.608, 0.552], "rise_of_the_valence_top_beyond_its_mean_slope_meV": [39, 0, 36], "what_spin–orbit_coupling_would_add_to_that_rise_meV": [-29, 0, -25], "charge_+2": {"direction": ["[1 0 0]", null, "[0 1 0]"], "change_in_formation_energy_meV": [87, 0, -82], "the_same_at_the_conduction_band_meV": [45, 0, -194], "mean_distance_from_In_to_its_2_nearest_Ga_Å": [2.612, 2.612, 2.623]}, "charge_+1": {"direction": ["[1 0 0]", null, "[0 1 0]"], "change_in_formation_energy_meV": [-12, 0, -77], "the_same_at_the_conduction_band_meV": [-33, 0, -133], "mean_distance_from_In_to_its_2_nearest_Ga_Å": [2.585, 2.586, 2.595]}, "charge_0": {"direction": ["[1 0 0]", null, "[0 1 0]"], "change_in_formation_energy_meV": [-126, 0, -73], "mean_distance_from_In_to_its_2_nearest_Ga_Å": [2.544, 2.544, 2.552]}, "(+2/+1)_above_the_valence_band_eV": [-0.037, 0.061, 0.066], "notes": ["At -1%, (+2/+1) lies in the valence band, so the charge +2 isn't stable in the gap there, though the supercell holds it."], "(+1/0)_above_the_valence_band_eV": [0.08, 0.194, 0.198]}}, "run_times": ["r²SCAN relaxation and search for lower states of the perfect supercell, in the DFT code (256 atoms): 312 s on 32 vCPUs (AMD EPYC).", "r²SCAN relaxation, in the DFT code (256 atoms): 522 s on 16 vCPUs (AMD EPYC 9755).", "r²SCAN relaxation, in the DFT code, 3 runs (256 atoms): 533 to 946 s each on 32 vCPUs (AMD EPYC 9755).", "HSE06 relaxation and search for lower states of the perfect supercell, in the DFT code (256 atoms): 104 s on one H200.", "HSE06 relaxation, in the DFT code, 4 runs (256 atoms): 34 to 81 s each on one H100.", "HSE06 relaxation and search for lower states, in the DFT code, 3 runs (256 atoms): 114 to 123 s each on one H100.", "HSE06 relaxations and searches for lower states under strain of the perfect supercell, in the DFT code, 4 runs (256 atoms): 194 to 353 s each on one H200.", "HSE06 relaxations and searches for lower states under strain, in the DFT code, 3 runs (256 atoms): 877 to 1,017 s each on one H100.", "DD-r²SCAN relaxation and search for lower states of the perfect supercell, in the DFT code (256 atoms): 133 s on one H200.", "DD-r²SCAN relaxation and search for lower states, in the DFT code, 3 runs (256 atoms): 138 to 179 s each on one H100.", "r²SCAN relaxation and search for lower states, in the DFT code, 3 runs (256 atoms): 1,033 to 1,151 s each on 32 vCPUs (AMD EPYC 9755)."]}